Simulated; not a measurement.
{"formula": "Fr3Pt2O4", "space_group": "Cmcm", "property": "effective masses", "method": {"name": "r²SCAN without spin–orbit coupling or phonons, as the bare bands' conductivity masses, averaged over each edge's carriers at 300 K", "program": "The DFT code and BoltzTraP2 26.3.1", "known_error": "We have no test on magnets or on bands as narrow as its electrons', whose masses depend strongly on the functional, and whose real carriers often hop as small polarons."}, "notes": ["A carrier's mass is the harmonic mean over directions.", "The distance to the next band is the least at one k-point, among the states within 0.1 eV of the edge.", "The masses are averaged over magnetic domains.", "Spin–orbit coupling on its heavy atoms can change the masses markedly.", "The moments are held in their order, which a real crystal may have lost at 300 K. Another order, even of nearly the same energy, can halve or double a heavy mass.", "Values are capped at 50 mₑ. A heavier mass is only rough, and the interpolation's noise can make it far too light.", "The remaining notes are on the crystal's structure and ground state.", "Nearly all the compounds of Fr from which the hull is built are copies of like elements' compounds, so a missing competing phase is likelier than usual.", "The ground state's band edges weren't searched for again with spin–orbit coupling, so its gap with that may be too wide. The ground state's two gaps alone don't show whether spin–orbit coupling has inverted the bands.", "r²SCAN can choose the wrong magnetic order, or give one to a crystal that really has none."], "caution": "Some of these results are doubtful; see the notes after them.", "values": {"electron_mass_mₑ": 7.5, "electron_masses_by_direction_mₑ": {"along c": 3.4, "along a": 12, "along b": "over 50"}, "electron_density_of_states_mass_mₑ": 13, "effective_density_of_conduction_states_at_300_K_per_cm3": 1.1e+21, "distance_to_the_next_conduction_band_of_its_spin_eV": 0.0, "hole_mass_mₑ": 2.5, "hole_masses_by_direction_mₑ": {"along c": 0.96, "along b": 9.2, "along a": 19}, "hole_density_of_states_mass_mₑ": 6.0, "effective_density_of_valence_states_at_300_K_per_cm3": 3.7e+20, "distance_to_the_next_valence_band_of_its_spin_eV": 0.0}, "structure": {"cell": {"a": 6.53, "b": 10.669, "c": 11.993}, "sites": [["Fr", "4c", 0, 0.2904, 0.25], ["Fr", "8f", 0, 0.346, 0.5775], ["Pt", "4a", 0, 0, 0], ["Pt", "4c", 0, 0.9392, 0.25], ["O", "16h", 0.1925, 0.0622, 0.618]], "relaxed_in": "r²SCAN", "starting_structure": "a guess, made by putting other elements into another crystal's structure, with its cell estimated from like compounds, by learned potentials and a fit to DFT's volumes"}, "ground_state": {"method": "r²SCAN", "program": "dft", "energy_above_hull_meV_per_atom": 0, "magnetic_order": "antiferromagnetic"}, "notes_on_the_results": {"notes": ["Electrons: 3.35 mₑ along c, 12.4 along a and 50 along b, with a harmonic mean of 7.51. Their density-of-states mass, with all bands and valleys, is 12.8 mₑ. Two bands of one spin meet at the edge, to within 5 meV.", "Two bands of one spin meet at the valence top, to within 5 meV.", "The gap of these bands, 0.24 eV, is well under HSE06's, 1.03, but HSE06 can overstate the gaps of such compounds, so either may be the nearer.", "The real crystal may be a metal, without these band edges.", "The magnetic cell is twice as large as the crystal's primitive cell. That folds the bands, so the next band can be the same one, brought from another wavevector.", "The remaining notes are on the crystal's structure and ground state.", "In its magnetic order, a distortion strains the crystal by up to 0.3% and shifts atoms by up to 0.03 Å, which is averaged out in the structure that is given.", "In r²SCAN, a gap as narrow as this crystal's is often half the real one, or less."]}, "run_times": {"this_property": ["r²SCAN single point with band energies, 7 runs (36 atoms, 128 k-points, spin-polarised): from 4.8 min (bands at 26 k-points) to 22 min (bands at 320 k-points) on 16 vCPUs, summing to 81 min.", "BoltzTraP2, band interpolation and Boltzmann transport (36 atoms, 16 bands, 556 irreducible k-points): 17 s on 4 vCPUs (AMD EPYC).", "Together these used 22 vCPU-hours."]}}